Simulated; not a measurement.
{"formula": "ZrMn", "space_group": "Fd-3m", "property": "plasma frequency and Fermi velocity", "method": {"name": "r²SCAN", "program": "The DFT code and BoltzTraP2 26.3.1", "known_error": "In our tests on 28 metals, its plasma frequencies missed the measured ones by 13% in the median and were mostly too high, most of all in the magnets Fe and FeSn, at 1.7 and 2.6 times the measured."}, "notes": ["BoltzTraP2 interpolated the bands from 216 irreducible k-points. The sums over the Fermi surface are at 300 K, without spin–orbit coupling, averaged over magnetic domains. The plasma frequency is Drude's, unscreened. All electrons are taken to have one mean free path λ, which isn't calculated. Correlations that make electrons heavier are left out.", "These are the figures of the magnetic order that is given, and can change much with that order.", "The remaining notes are on the crystal's structure and ground state.", "r²SCAN can give a metal moments that are too large, or that the real one lacks, and can choose the wrong order.", "r²SCAN's large moments on Mn made several metals' volumes over 5% too large in our tests."], "caution": "The crystal's structure or ground state is in some doubt; see the notes after the results.", "structure": {"origin_choice": 2, "cell": {"a": 12.127}, "sites": [["Zr", "48f", 0.4311, 0.125, 0.125], ["Mn", "16c", 0, 0, 0], ["Mn", "32e", 0.2056, 0.2056, 0.2056]], "relaxed_in": "r²SCAN", "starting_structure": "a guess, made by putting other elements into another crystal's structure, and relaxing or resizing it with learned potentials"}, "values": {"plasma_frequency_eV": 1.06, "rms_fermi_velocity_1e5_m_per_s": 1.07, "resistivity_times_mean_free_path_1e-16_ohm_m2": 51.9, "spin_polarisation_of_current_percent": 19}, "ground_state": {"method": "r²SCAN", "program": "dft", "energy_above_hull_meV_per_atom": 20, "magnetic_order": "ferrimagnetic", "kind_of_order_is_decided_in_this_method": false}, "notes_on_the_results": {"notes": ["The mean plasma frequency is 0.82 eV for the majority spin and 0.68 eV for the minority spin, which add in squares. In these sums the two spins have 0.36 and 0.33 states per eV and atom, with root-mean-square velocities of 1.15 and 0.99 × 10⁵ m/s. With one relaxation time, the current's spin polarisation is 19%, in favour of the majority spin.", "The remaining notes are on the crystal's structure and ground state.", "Learned potentials relaxed some other structures of this formula and put them higher, and DFT didn't calculate them, so one may still be lower.", "In its magnetic order, a distortion strains the crystal by up to 0.3% and shifts atoms by up to 0.07 Å, which is averaged out in the structure that is given."]}, "run_times": {"this_property": ["r²SCAN single point with band energies, 7 runs (24 atoms, 192 k-points, spin-polarised): from 2.6 min (bands at 38 k-points) to 6.2 min (bands at 160 k-points) on 16 vCPUs (Intel Xeon), summing to 34 min.", "BoltzTraP2, band interpolation and Boltzmann transport, 3 runs (24 atoms): from 6 s (26 bands, 38 irreducible k-points) to 7 s (26 bands, 216 irreducible k-points) on 4 vCPUs (AMD EPYC), summing to 19 s.", "Together these used 9.0 vCPU-hours."]}}